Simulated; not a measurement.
{"formula": "Ba4ScRe2O12", "space_group": "R-3m", "property": "a calculation that gave no result", "of": {"calculation": "magnetocrystalline anisotropy", "settings": {"functional": "r2SCAN", "self-consistent": false}}, "method": {"name": "magnetocrystalline anisotropy, for the crystal as relaxed in r²SCAN", "program": "dft"}, "notes": ["The remaining notes are on the crystal's structure and ground state.", "Without a U, r²SCAN can turn an insulating oxide or halide with moments into a metal.", "r²SCAN can give a metal moments that are too large, or that the real one lacks, and can choose the wrong order."], "caution": "The crystal's structure or ground state is in some doubt; see the notes after the results.", "structure": {"cell": {"a": 5.749, "c": 27.866}, "sites": [["Ba", "6c", 0, 0, 0.1326], ["Ba", "6c", 0, 0, 0.2904], ["Sc", "3a", 0, 0, 0], ["Re", "6c", 0, 0, 0.4198], ["O", "18h", 0.1567, 0.8433, 0.454], ["O", "18h", 0.1587, 0.8413, 0.6234]], "relaxed_in": "r²SCAN", "starting_structure": "a guess, made by putting other elements into another crystal's structure, and relaxing or resizing it with learned potentials"}, "ground_state": {"method": "r²SCAN", "program": "dft", "energy_above_hull_meV_per_atom": 0, "magnetic_order": "ferromagnetic"}, "notes_on_the_results": {"notes": ["The anisotropy is not settled, since the spins' response to spin–orbit coupling could not be solved.", "The remaining notes are on the crystal's structure and ground state.", "The Re ions lie on a symmetry axis and, by a rough count from the net moment, may have their d level partly filled. Uniform strains that split it led to no clearly lower state, but no run started from a Jahn–Teller distortion that alternates from ion to ion. So r²SCAN could have missed a gap that needs such a distortion, or an order of the orbitals or charges.", "The ground state's Fermi level lies about 0.2 eV above a gap of about 2.3 eV, with 1 electron between them for every 19 atoms.", "Spin–orbit coupling takes the ground state's density of states at the Fermi level from 0.25 to 0.31 per eV per atom."]}, "run_times": {"this_calculation": ["r²SCAN single point with force-theorem magnetic anisotropy, stopped by an error (19 atoms, 196 k-points, spin-polarised): 53 s on 16 vCPUs (Intel Xeon)."]}}